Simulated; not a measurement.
{"material": "P4/nmm BaZrN₂(001) on F-43m TaRuSb(110)", "family": "junctions of semiconductors and insulators", "design": {"substrate": "TaRuSb", "film": "BaZrN2", "fit": 1}, "method": "One abrupt interface between two stoichiometric slabs in vacuum, at 0 K, with the film strained to the substrate. Indices are on the axes of each space group's standard setting. Each crystal was relaxed beforehand in r²SCAN+rVV10 in VASP. The learned potential PET-MAD ranked its faces and endings, and with D3 chose the arrangement, and but for magnetic metals and some other magnets set the film's thinning and inner displacements and each slab's far face, which DFT holds as they are. r²SCAN+rVV10 in our DFT code (PAW, 480 eV, dipole correction) relaxed up to 6 Å on each side of the interface, and the same atoms of each slab alone, for up to three pairs of endings. The values are those of the pair with the highest work of separation less the cost of its two cuts, which is the potential's less what the bare slabs gain in DFT. Band edges are those of the unstrained bulk crystals in HSE06, plus any spin–orbit shift from r²SCAN in VASP, lined up by the atoms' potentials in each slab's middle, and followed to the interface along any field there.", "check_against_measurements": {"summary": "The valence offsets were compared with published measurements on 103 pairs, whatever face was measured, and the conduction offsets on 40, many of them derived from measured gaps. They were 0.91 and 0.93 eV off (root mean square). Half of the valence offsets were within 0.38 eV, but 19 missed by over 1 eV, and the worst by 3.9 eV. Sorted afterwards, those with a face that is said to be made neutral by a partly filled plane, or with a warning of a field, did no better than predicting no change, and those with a gap of over 6 eV were about 1.2 eV off. The work and the dipole are unchecked. About a fifth of the library was added after this comparison: most of its magnets, ordered alloys and semimetals, every crystal of over 24 atoms, and those with Pr, Nd or a noble gas.", "properties": {"valence offset": {"bar": "missed, with a mean error in a change of 0.92 eV, against a bar of 0.35 and 1.76 for predicting no change", "least_change_taken_as_resolved": "0.95 eV"}, "conduction offset": {"bar": "missed, with a mean error in a change of 0.70 eV, against a bar of 0.35 and 1.42 for predicting no change", "least_change_taken_as_resolved": "0.95 eV"}}}, "known_limit": "Our DFT code often warns that a k-mesh, which is shifted off Γ, lacks the crystal's symmetry. For 107 bulk crystals with that warning, the HSE06 gaps were within 0.1 eV of VASP's. Its effect on the slabs is untested.", "warnings": ["Nothing tests how far the two crystals would react in time, or whether this interface could be grown. Other faces, endings or oxygen contents can give very different values."], "caution": "Some of these results are doubtful; see the notes after them.", "substrate": {"formula": "TaRuSb", "space_group": "F-43m", "lattice_lengths_A": [6.141, 6.141, 6.141], "face": "(110)", "cells_in_the_ending": 1, "outer_planes_before_relaxing": "TaRuSb, TaRuSb at 2.2 Å", "on_the_relaxed_bare_face": "each element's outermost atom lies at a depth of 0.0 Å for Sb, 0.4 Å for Ru and 0.4 Å for Ta", "hse06_gap_eV": 1.25, "r2scan_rvv10_gap_without_spin_orbit_coupling_eV": 0.86, "spin_orbit_coupling_included": true, "bare_ionisation_energy_eV": 4.77, "bare_electron_affinity_eV": 3.52}, "film": {"formula": "BaZrN2", "space_group": "P4/nmm", "lattice_lengths_A": [4.163, 4.163, 8.362], "face": "(001)", "cells_in_the_ending": 1, "outer_planes_before_relaxing": "BaN, Zr at 2.2 Å, N₂ at 2.9 Å", "on_the_relaxed_bare_face": "each element's outermost atom lies at a depth of 0.0 Å for Ba, 0.2 Å for N and 2.2 Å for Zr", "note": "The lattice lengths are the unstrained crystal's, and the bare levels the strained film's.", "hse06_gap_eV": 1.98, "r2scan_rvv10_gap_without_spin_orbit_coupling_eV": 1.43, "spin_orbit_coupling_included": true, "bare_ionisation_energy_eV": 2.9, "bare_electron_affinity_eV": 0.91}, "fit": "3 cells of BaZrN₂(001) on 2 of TaRuSb(110), with [100] along [1-10], in 53.3 Å² and 138 atoms; the film is strained by +4.3% and −1.7% in the plane and −1.0% along its normal", "values": {"valence_offset_eV": -1.82, "conduction_offset_eV": -1.08, "work_of_separation_J_per_m2": 1.67, "shortest_distance_across_A": 2.0, "interface_dipole_eV": -3.69, "alignment": "staggered (type II), with the lower conduction edge in BaZrN₂ and the higher valence edge in TaRuSb"}, "standard_errors": {"valence_offset_eV": 0.2, "conduction_offset_eV": 0.2, "interface_dipole_eV": 0.2}, "definitions": {"valence_offset_eV": "The film's valence edge less the substrate's.", "conduction_offset_eV": "The film's conduction edge less the substrate's.", "work_of_separation_J_per_m2": "The energy to part the interface into two relaxed slabs, with the film still strained.", "shortest_distance_across_A": "The shortest distance between an atom of the substrate and one of the film.", "interface_dipole_eV": "How far joining raises the film's levels against the substrate's, from where a common vacuum level puts them.", "standard_errors": "Rough allowances for tied endings, a field in a slab, charge in r²SCAN's bands or a semimetal's gap on the k-mesh. They aren't statistical, and leave out the method's own error."}, "search": ["the learned potential PET-MAD, with D3's dispersion, relaxed 32 placings, and has a work of separation of 1.72 J/m² for this one", "TaRuSb ends, before relaxing and in one cell of its face, in TaRuSb, TaRuSb at 2.2 Å", "BaZrN₂ ends, before relaxing and in one cell of its face, in BaN, Zr at 2.2 Å, N₂ at 2.9 Å"], "other_endings": [], "bonding": "shortest distance across 2.00 Å (N–Ta, the film's atom first); contacts within 1.17 times their covalent radii and 0.7 Å of both atoms' shortest: N–Ta 3.8 per nm² at 2.00–2.10 Å, Ba–Ru 3.8 per nm² at 2.64–3.11 Å, Ba–Sb 7.5 per nm² at 3.33–3.53 Å", "structure": {"cell_A": [[4.342, 0.0, 0.0], [0.0, 12.281, 0.0], [0.0, 0.0, 60.48]], "symbols": "Ta Ru Sb Ta Ru Sb Ta Ru Sb Ta Ru Sb Ta Ru Sb Ta Ru Sb Ta Ru Sb Ta Ru Sb Ta Ru Sb Ta Ru Sb Ta Ru Sb Ta Ru Sb Ta Ru Sb Ta Ru Sb Ta Ru Sb Ta Ru Sb Ta Ru Sb Ta Ru Sb Ta Ru Sb Ta Ru Sb Ta Ru Sb Ta Ru Sb Ba N Zr N N Zr N Ba Ba N Zr N N Zr N Ba Ba N Zr N N Zr N Ba Ba N Zr N N Zr N Ba Ba N Zr N N Zr N Ba Ba N Zr N N Zr N Ba Ba N Zr N N Zr N Ba Ba N Zr N N Zr N Ba Ba N Zr N N Zr N Ba", "substrate_atoms": 66, "positions_from_the_learned_potential_A": [[0.0, 12.28, 7.23], [2.18, 4.65, 7.23], [0.0, 2.97, 6.92], [2.17, 3.09, 9.21], [4.34, 1.5, 9.28], [2.17, 0.02, 9.33], [0.0, 12.27, 11.46], [2.17, 4.61, 11.45], [0.0, 3.07, 11.42], [2.17, 3.07, 13.6], [0.0, 1.54, 13.6], [2.17, 0.0, 13.6], [0.0, 0.0, 15.77], [2.17, 4.61, 15.77], [0.0, 3.07, 15.77], [2.17, 3.07, 17.94], [0.0, 1.54, 17.94], [2.17, 0.0, 17.94], [0.0, 0.0, 20.12], [2.17, 4.61, 20.12], [0.0, 3.07, 20.12], [2.17, 3.07, 22.29], [0.0, 1.54, 22.29], [2.17, 0.0, 22.29], [0.0, 12.25, 24.45], [2.17, 4.62, 24.43], [4.34, 3.1, 24.4], [2.17, 3.01, 26.48], [4.34, 1.49, 26.47], [2.17, 12.27, 26.66], [0.0, 0.06, 29.09], [2.17, 4.49, 28.57], [4.34, 2.91, 28.6], [0.0, 6.14, 7.23], [2.18, 10.79, 7.23], [0.0, 9.11, 6.92], [2.17, 9.23, 9.21], [4.34, 7.64, 9.28], [2.17, 6.16, 9.33], [0.0, 6.13, 11.46], [2.17, 10.75, 11.45], [0.0, 9.21, 11.42], [2.17, 9.21, 13.6], [0.0, 7.68, 13.6], [2.17, 6.14, 13.6], [0.0, 6.14, 15.77], [2.17, 10.75, 15.77], [0.0, 9.21, 15.77], [2.17, 9.21, 17.94], [0.0, 7.68, 17.94], [2.17, 6.14, 17.94], [0.0, 6.14, 20.12], [2.17, 10.75, 20.12], [0.0, 9.21, 20.12], [2.17, 9.21, 22.29], [0.0, 7.68, 22.29], [2.17, 6.14, 22.29], [4.34, 6.17, 24.49], [2.17, 10.72, 24.45], [4.34, 9.2, 24.46], [2.17, 9.21, 26.65], [4.34, 7.68, 26.61], [2.17, 6.18, 26.64], [4.34, 5.73, 29.13], [2.17, 10.76, 28.75], [4.34, 9.15, 28.82], [0.01, 9.14, 53.56], [2.16, 11.18, 53.25], [2.17, 11.19, 51.28], [0.0, 11.19, 50.7], [2.17, 9.14, 50.44], [4.34, 9.14, 49.86], [4.34, 9.14, 47.88], [2.17, 11.19, 47.72], [4.34, 9.14, 45.18], [2.17, 11.19, 45.01], [2.17, 11.19, 43.03], [4.34, 11.19, 42.41], [2.17, 9.14, 42.2], [4.34, 9.14, 41.59], [4.34, 9.14, 39.61], [2.17, 11.19, 39.44], [4.34, 9.14, 36.9], [2.17, 11.19, 36.73], [2.17, 11.24, 34.79], [4.34, 11.29, 34.21], [2.17, 9.13, 34.2], [4.34, 9.11, 33.63], [4.33, 9.1, 31.77], [2.18, 10.94, 31.48], [0.01, 5.05, 53.56], [2.16, 7.09, 53.25], [2.17, 7.09, 51.28], [0.0, 7.09, 50.7], [2.17, 5.05, 50.44], [4.34, 5.05, 49.86], [4.34, 5.05, 47.88], [2.17, 7.1, 47.72], [4.34, 5.05, 45.18], [2.17, 7.1, 45.01], [2.17, 7.1, 43.03], [4.34, 7.1, 42.41], [2.17, 5.05, 42.2], [4.34, 5.05, 41.59], [4.34, 5.05, 39.61], [2.17, 7.1, 39.44], [4.34, 5.05, 36.9], [2.17, 7.1, 36.73], [2.17, 7.03, 34.79], [4.34, 6.96, 34.28], [2.17, 5.01, 33.74], [4.34, 5.14, 33.18], [4.34, 5.53, 31.12], [2.16, 7.53, 31.08], [0.01, 0.95, 53.56], [2.16, 3.0, 53.25], [2.17, 3.0, 51.28], [0.0, 3.0, 50.7], [2.17, 0.95, 50.44], [4.34, 0.95, 49.86], [4.34, 0.96, 47.88], [2.17, 3.0, 47.72], [4.34, 0.96, 45.18], [2.17, 3.0, 45.01], [2.17, 3.0, 43.03], [4.34, 3.0, 42.41], [2.17, 0.96, 42.2], [4.34, 0.96, 41.59], [4.34, 0.96, 39.61], [2.17, 3.0, 39.44], [4.34, 0.96, 36.9], [2.17, 3.0, 36.73], [2.17, 3.01, 34.68], [4.34, 3.0, 33.92], [2.17, 0.98, 33.75], [4.34, 0.9, 33.18], [4.34, 0.55, 31.07], [2.17, 2.98, 31.15]], "relaxed_positions_A": [[0.0, 12.28, 7.23], [2.18, 4.65, 7.23], [0.0, 2.97, 6.92], [2.17, 3.09, 9.21], [4.34, 1.5, 9.28], [2.17, 0.02, 9.33], [0.0, 12.27, 11.46], [2.17, 4.61, 11.45], [0.0, 3.07, 11.42], [2.17, 3.07, 13.6], [0.0, 1.54, 13.6], [2.17, 0.0, 13.6], [0.0, 0.0, 15.77], [2.17, 4.61, 15.77], [0.0, 3.07, 15.77], [2.17, 3.07, 17.94], [0.0, 1.54, 17.94], [2.17, 0.0, 17.94], [0.0, 0.0, 20.12], [2.17, 4.61, 20.12], [0.0, 3.07, 20.12], [2.17, 3.07, 22.29], [0.0, 1.54, 22.29], [2.17, 0.0, 22.29], [-0.0, 12.26, 24.46], [2.17, 4.61, 24.45], [4.34, 3.08, 24.42], [2.17, 3.05, 26.55], [4.34, 1.49, 26.54], [2.17, 12.29, 26.65], [-0.0, 0.12, 29.09], [2.17, 4.57, 28.6], [4.34, 2.97, 28.63], [0.0, 6.14, 7.23], [2.18, 10.79, 7.23], [0.0, 9.11, 6.92], [2.17, 9.23, 9.21], [4.34, 7.64, 9.28], [2.17, 6.16, 9.33], [0.0, 6.13, 11.46], [2.17, 10.75, 11.45], [0.0, 9.21, 11.42], [2.17, 9.21, 13.6], [0.0, 7.68, 13.6], [2.17, 6.14, 13.6], [0.0, 6.14, 15.77], [2.17, 10.75, 15.77], [0.0, 9.21, 15.77], [2.17, 9.21, 17.94], [0.0, 7.68, 17.94], [2.17, 6.14, 17.94], [0.0, 6.14, 20.12], [2.17, 10.75, 20.12], [0.0, 9.21, 20.12], [2.17, 9.21, 22.29], [0.0, 7.68, 22.29], [2.17, 6.14, 22.29], [4.34, 6.15, 24.47], [2.17, 10.74, 24.47], [4.34, 9.21, 24.45], [2.17, 9.24, 26.68], [4.34, 7.7, 26.59], [2.17, 6.21, 26.62], [4.34, 5.79, 29.15], [2.17, 10.84, 28.82], [4.34, 9.14, 28.81], [0.01, 9.13, 53.59], [2.16, 11.17, 53.28], [2.17, 11.17, 51.31], [0.0, 11.17, 50.73], [2.17, 9.12, 50.47], [4.34, 9.13, 49.89], [4.34, 9.13, 47.91], [2.17, 11.17, 47.75], [4.34, 9.13, 45.21], [2.17, 11.17, 45.04], [2.17, 11.17, 43.06], [4.34, 11.17, 42.45], [2.17, 9.13, 42.23], [4.34, 9.13, 41.62], [4.34, 9.13, 39.64], [2.17, 11.17, 39.47], [4.34, 9.13, 36.93], [2.17, 11.17, 36.76], [2.17, 11.22, 34.82], [4.34, 11.28, 34.27], [2.17, 9.12, 34.21], [4.34, 9.11, 33.64], [4.34, 9.17, 31.78], [2.17, 10.95, 31.46], [0.01, 5.03, 53.59], [2.16, 7.07, 53.28], [2.17, 7.08, 51.31], [0.0, 7.08, 50.73], [2.17, 5.03, 50.47], [4.34, 5.03, 49.89], [4.34, 5.03, 47.91], [2.17, 7.08, 47.75], [4.34, 5.03, 45.21], [2.17, 7.08, 45.04], [2.17, 7.08, 43.06], [4.34, 7.08, 42.45], [2.17, 5.03, 42.23], [4.34, 5.03, 41.62], [4.34, 5.03, 39.64], [2.17, 7.08, 39.47], [4.34, 5.03, 36.93], [2.17, 7.08, 36.76], [2.17, 7.02, 34.81], [4.34, 6.95, 34.28], [2.17, 5.0, 33.79], [4.34, 5.13, 33.18], [4.34, 5.53, 31.13], [2.17, 7.54, 31.09], [0.01, 0.94, 53.59], [2.16, 2.98, 53.28], [2.17, 2.98, 51.31], [0.0, 2.98, 50.73], [2.17, 0.94, 50.47], [4.34, 0.94, 49.89], [4.34, 0.94, 47.91], [2.17, 2.99, 47.75], [4.34, 0.94, 45.21], [2.17, 2.99, 45.04], [2.17, 2.99, 43.06], [4.34, 2.99, 42.45], [2.17, 0.94, 42.23], [4.34, 0.94, 41.62], [4.34, 0.94, 39.64], [2.17, 2.99, 39.47], [4.34, 0.94, 36.93], [2.17, 2.99, 36.76], [2.17, 3.0, 34.71], [4.34, 2.99, 33.99], [2.17, 0.97, 33.8], [4.34, 0.89, 33.22], [4.34, 0.61, 31.13], [2.17, 2.79, 31.15]], "largest_force_eV_per_A": 0.058}, "notes_on_the_results": {"warnings": ["Alone, the slab of TaRuSb has states deep in its gap, as a face that isn't fully reconstructed does. Its bare levels, the dipole and the work may therefore be far from a real surface's, and so may the line-up where the crystals hardly bond.", "The slab of BaZrN₂ carries a field, by which its levels are put 0.32 eV lower at the interface than in its middle. The values are less sure for that.", "In r²SCAN's narrower gaps the two crystals' bands overlap, so charge that passes between them may make the offsets too small."]}, "run_times": ["structure search with the learned potential PET-MAD and D3 (138 atoms): 185 s on 16 vCPUs (AMD EPYC).", "r²SCAN+rVV10 potentials and edges of a bulk crystal in our DFT code, 2 runs (3 to 8 atoms): 4 to 5 s each on 16 vCPUs (AMD EPYC).", "HSE06 band edges of a bulk crystal in our DFT code, 2 runs (3 to 8 atoms): 8 to 23 s each on 16 vCPUs (AMD EPYC).", "r²SCAN+rVV10 relaxation of a slab in our DFT code (138 atoms): 5,569 s on 16 vCPUs (Intel Xeon).", "r²SCAN+rVV10 single point of a slab in our DFT code (138 atoms): 3,928 s on 16 vCPUs (Intel Xeon).", "r²SCAN+rVV10 relaxation of a slab in our DFT code, 2 runs (66 to 72 atoms): 113 to 153 s each on 16 vCPUs (Intel Xeon).", "r²SCAN+rVV10 single point of a slab in our DFT code, 2 runs (66 to 72 atoms): 52 to 58 s each on 16 vCPUs (Intel Xeon)."]}